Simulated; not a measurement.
{"material": "amorphous Si₄₅Y₃₉Al₈Sc₈ oxide", "family": "silicate, aluminate and oxynitride glasses", "design": {"Al": 8, "Mg": 0, "Sr": 0, "La": 0, "Y": 39, "Sc": 8, "Ta": 0, "Ti": 0, "nitrogen": 0}, "nominal_atomic_percent": {"Si": 16.51, "Y": 14.31, "Al": 2.94, "Sc": 2.94, "O": 63.3}, "method": "One small cell of this glass, which a learned potential quenched from the melt. r²SCAN in the DFT code relaxed the atoms without spin, in a cell whose volume the potential had set, and HSE06 was run on the result. A gap lies between a cell's highest filled and lowest empty levels at Γ, so tail and defect states count. The formation energy is from the elements' crystals and O₂ and N₂ molecules, with no correction. The quench is many orders of magnitude faster than any real melt's, and the glass has no hydrogen or pores, so a deposited film may be denser or lighter. This composition may crystallise or unmix when it is really melted.", "check_against_measurements": "None of these values has been checked against measurements.", "atoms_in_the_cell": {"Al": 2, "O": 50, "Sc": 3, "Si": 13, "Y": 11}, "shows_crystalline_order": false, "formation_energy_ev_per_atom": -3.369, "r2scan_gap_ev": 4.766, "hse06_gap_ev": 5.866, "relaxation": {"converged": true, "steps": 7, "energy_change_ev": -0.088, "largest_force_left_ev_per_angstrom": 0.044}, "structure_from_the_learned_potential": {"cubic_cell_side_angstrom": 10.188, "positions_angstrom": {"Al": [[7.784, 1.314, 3.067], [6.096, 1.368, 8.28]], "O": [[0.26, 6.351, 6.564], [0.877, 4.14, 3.698], [3.055, 3.037, 2.103], [3.81, 0.639, 2.096], [3.152, 1.665, 9.997], [2.892, 8.607, 3.532], [8.946, 4.765, 2.153], [5.312, 5.056, 6.222], [1.227, 6.7, 3.589], [2.634, 6.702, 8.778], [8.699, 8.225, 7.22], [2.476, 9.169, 7.731], [6.446, 2.363, 2.632], [2.756, 1.154, 4.815], [8.551, 2.806, 0.141], [0.541, 8.238, 9.143], [5.164, 10.13, 4.587], [4.038, 6.662, 1.401], [5.53, 6.928, 4.257], [5.724, 6.926, 9.36], [1.491, 4.013, 6.457], [2.632, 8.876, 0.291], [0.141, 1.526, 6.09], [8.56, 4.286, 4.756], [5.194, 4.644, 0.03], [7.908, 5.876, 7.14], [0.869, 5.581, 0.752], [7.721, 0.339, 4.554], [5.963, 8.904, 1.575], [8.061, 0.204, 1.717], [8.575, 7.182, 4.749], [9.626, 0.735, 8.978], [1.118, 8.987, 5.286], [3.378, 6.746, 5.954], [7.911, 8.889, 9.906], [6.066, 2.223, 5.405], [2.178, 1.799, 7.655], [4.768, 2.546, 8.133], [1.209, 1.15, 1.592], [9.231, 2.321, 3.195], [2.711, 4.065, 8.866], [8.837, 5.789, 9.78], [6.207, 0.738, 9.905], [7.598, 2.337, 7.957], [6.64, 6.023, 1.632], [3.605, 4.942, 4.166], [6.166, 0.152, 7.005], [10.071, 3.19, 8.163], [9.158, 7.412, 1.67], [0.353, 9.276, 2.923]], "Sc": [[7.728, 7.234, 8.81], [1.656, 5.533, 5.224], [3.921, 8.809, 1.809]], "Si": [[1.288, 8.295, 3.789], [0.941, 2.608, 6.973], [6.373, 0.597, 5.454], [9.48, 3.93, 3.505], [8.908, 6.88, 6.272], [9.504, 5.961, 1.102], [4.548, 5.964, 5.062], [5.383, 6.181, 0.622], [2.202, 8.247, 9.057], [2.73, 1.609, 1.346], [8.95, 2.195, 8.926], [6.937, 9.82, 0.623], [3.232, 2.535, 8.669]], "Y": [[2.476, 5.142, 2.191], [0.215, 9.617, 7.297], [4.316, 5.438, 8.198], [7.292, 7.601, 3.124], [3.394, 9.32, 5.652], [6.999, 3.787, 1.125], [0.836, 1.072, 3.927], [7.201, 3.908, 6.299], [4.419, 2.076, 3.76], [10.044, 9.51, 0.751], [0.785, 5.374, 8.63]]}}, "structure_relaxed_by_dft": {"cubic_cell_side_angstrom": 10.188, "positions_angstrom": {"Al": [[7.755, 1.346, 3.047], [6.09, 1.303, 8.259]], "O": [[0.263, 6.344, 6.59], [0.897, 4.125, 3.676], [3.077, 3.067, 2.063], [3.804, 0.671, 2.113], [3.122, 1.64, 9.994], [2.92, 8.603, 3.559], [8.934, 4.783, 2.161], [5.329, 5.005, 6.234], [1.25, 6.699, 3.622], [2.6, 6.707, 8.801], [8.711, 8.226, 7.232], [2.488, 9.157, 7.74], [6.427, 2.406, 2.617], [2.732, 1.195, 4.823], [8.576, 2.825, 0.148], [0.537, 8.272, 9.16], [5.142, 10.186, 4.549], [4.049, 6.679, 1.377], [5.547, 6.875, 4.284], [5.716, 6.949, 9.334], [1.512, 3.976, 6.441], [2.631, 8.878, 0.31], [0.105, 1.519, 6.084], [8.618, 4.295, 4.768], [5.208, 4.665, 0.002], [7.912, 5.878, 7.159], [0.868, 5.588, 0.773], [7.702, 0.338, 4.515], [5.968, 8.89, 1.583], [8.051, 0.225, 1.699], [8.586, 7.189, 4.776], [9.62, 0.743, 8.979], [1.124, 9.011, 5.285], [3.383, 6.646, 5.988], [7.922, 8.864, 9.926], [6.095, 2.24, 5.389], [2.107, 1.771, 7.682], [4.729, 2.429, 8.093], [1.206, 1.175, 1.613], [9.222, 2.329, 3.188], [2.736, 4.043, 8.846], [8.848, 5.81, 9.794], [6.202, 0.691, 9.888], [7.572, 2.316, 7.976], [6.645, 6.046, 1.599], [3.64, 4.877, 4.158], [6.178, 0.114, 6.957], [10.03, 3.205, 8.133], [9.17, 7.416, 1.712], [0.403, 9.263, 2.906]], "Sc": [[7.724, 7.241, 8.817], [1.635, 5.511, 5.236], [3.926, 8.852, 1.826]], "Si": [[1.319, 8.296, 3.803], [0.908, 2.597, 6.963], [6.363, 0.616, 5.417], [9.495, 3.926, 3.487], [8.911, 6.879, 6.293], [9.508, 5.978, 1.116], [4.557, 5.905, 5.074], [5.385, 6.199, 0.598], [2.189, 8.265, 9.07], [2.727, 1.629, 1.354], [8.936, 2.204, 8.934], [6.939, 9.795, 0.628], [3.211, 2.492, 8.657]], "Y": [[2.512, 5.165, 2.195], [0.216, 9.629, 7.304], [4.288, 5.478, 8.161], [7.293, 7.582, 3.142], [3.396, 9.407, 5.647], [6.991, 3.811, 1.105], [0.814, 1.052, 3.924], [7.25, 3.898, 6.298], [4.39, 2.149, 3.776], [10.05, 9.53, 0.761], [0.783, 5.358, 8.654]]}}, "run_times": ["a learned potential's quench at 7 K/ps in LAMMPS, 4 melts to a run, 4 runs (398 to 403 atoms): 3,454 to 4,079 s each on 4 vCPUs (AMD EPYC).", "a learned potential's quench of 6 small cells in LAMMPS (79 atoms): 342 s on 4 vCPUs (AMD EPYC).", "r²SCAN relaxation, 6 runs (79 atoms): 21 to 64 s each on 16 vCPUs (Intel Xeon).", "r²SCAN single point, 6 runs (79 atoms): 7 to 13 s each on 16 vCPUs (Intel Xeon).", "HSE06 single point, 6 runs (79 atoms): 15 to 31 s each on 16 vCPUs (Intel Xeon)."]}